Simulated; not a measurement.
{"formula": "LiCm2OsO6", "space_group": "P2_1/c", "property": "Bader charges", "method": {"name": "r²SCAN, with Bader's analysis of the density", "program": "our DFT code", "known_error": "In our tests on over 100 crystals, our DFT code's and VASP's mean charges of an element differed by 0.01 e in the median, and by about 0.3 e at most, in perchlorates, where our DFT code's match a calculation with all the electrons."}, "notes": ["A Bader charge is not an oxidation state: in a salt it's usually smaller, and in an alloy it also counts how the atoms share the space.", "Our own script averages the atoms' charges, and gives any maximum of the density on a bond between two like atoms of a non-metal or metalloid to those atoms.", "The values leave out spin–orbit coupling.", "The remaining notes are on the crystal's structure and ground state.", "Nearly all the compounds of Cm from which the hull is built are copies of like elements' compounds, so a missing competing phase is likelier than usual.", "The magnetic orders were compared without spin–orbit coupling, which is strong on Os, and can change which is lowest.", "r²SCAN can choose the wrong magnetic order, or give one to a crystal that really has none."], "caution": "The crystal's structure or ground state is in some doubt; see the notes after the results.", "values": {"mean_charges_e": {"Li": 0.91, "Cm": 2.14, "Os": 2.23, "O": -1.24}, "mean_basin_volumes_Å3": {"Li": 3.0, "Cm": 16.2, "Os": 10.5, "O": 12.3}}, "structure": {"cell": {"a": 5.38, "b": 5.79, "c": 9.433, "beta": 125.52}, "sites": [["Li", "2a", 0, 0, 0], ["Cm", "4e", 0.267, 0.0744, 0.7486], ["Os", "2d", 0.5, 0, 0.5], ["O", "4e", 0.151, 0.0332, 0.2548], ["O", "4e", 0.2489, 0.6832, 0.049], ["O", "4e", 0.3798, 0.2102, 0.056]], "relaxed_in": "r²SCAN", "starting_structure": "a guess, made by putting other elements into another crystal's structure, with its cell estimated from like compounds, by learned potentials and a fit to DFT's volumes"}, "ground_state": {"method": "r²SCAN", "program": "our DFT code", "energy_above_hull_meV_per_atom": 0, "magnetic_order": "ferrimagnetic"}, "notes_on_the_results": {"notes": ["The remaining notes are on the crystal's structure and ground state.", "Without a U, the gap in r²SCAN of a compound with moments on an open d shell can be several times too narrow."]}, "run_times": {"this_property": ["Our DFT code, r²SCAN single point with Bader charges (20 atoms, 168 k-points, spin-polarised): 2.3 min on 16 vCPUs (Intel Xeon)."]}}